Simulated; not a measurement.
{"material": "amorphous As₂₇Ge₁₂Sb₅Se₅₆", "family": "chalcogenide glasses", "design": {"Ge": 12, "As": 27, "Sb": 5, "Si": 0, "Ga": 0, "chalcogens": {"Se": 100}}, "nominal_atomic_percent": {"As": 27, "Ge": 12, "Sb": 5, "Se": 56.0}, "method": "One small cell of this glass, which a learned potential quenched from the melt. r²SCAN-D3 in the DFT code relaxed the atoms without spin, in a cell whose volume the potential had set, and HSE06 was run on the result. A gap lies between a cell's highest filled and lowest empty levels at Γ. The gap without tail states leaves about four orbitals per hundred atoms out of each band. The formation energy is from the elements' crystals, with no correction. The quench is many orders of magnitude faster than any real melt's, and the glass has no hydrogen or pores, so a deposited film may be denser or lighter. This composition may crystallise or unmix when it is really melted. In tests r²SCAN-D3 lowered the potential's resting cells by 20 to 75 meV/atom, so the potential's structures are approximate.", "check_against_measurements": "None of these values has been checked against measurements.", "atoms_in_the_cell": {"As": 22, "Ge": 10, "Sb": 4, "Se": 46}, "shows_crystalline_order": false, "formation_energy_ev_per_atom": -0.081, "r2scan_gap_ev": 0.88, "r2scan_gap_without_tail_states_ev": 1.441, "hse06_gap_ev": 1.312, "hse06_gap_without_tail_states_ev": 1.897, "relaxation": {"converged": true, "steps": 11, "energy_change_ev": -1.286, "largest_force_left_ev_per_angstrom": 0.035}, "structure_from_the_learned_potential": {"cubic_cell_side_angstrom": 13.626, "positions_angstrom": {"As": [[12.924, 0.954, 6.14], [5.811, 0.479, 11.169], [5.224, 12.114, 9.798], [1.635, 2.883, 7.455], [3.007, 13.065, 9.236], [2.604, 11.695, 6.092], [11.681, 2.156, 0.681], [1.311, 10.876, 13.204], [6.024, 0.73, 1.485], [0.395, 2.034, 9.491], [3.64, 6.615, 13.298], [13.427, 4.559, 7.257], [3.028, 4.252, 12.739], [8.344, 12.217, 2.562], [8.567, 3.257, 9.849], [4.218, 5.307, 2.856], [12.924, 9.867, 0.841], [1.884, 8.264, 8.381], [7.405, 6.811, 3.047], [6.804, 1.567, 9.157], [7.473, 10.567, 11.985], [1.635, 7.287, 2.442]], "Ge": [[10.453, 7.958, 10.714], [4.835, 8.897, 10.335], [9.885, 11.888, 0.626], [0.54, 3.764, 1.691], [8.867, 9.045, 5.338], [6.624, 4.519, 0.471], [12.904, 10.206, 10.223], [9.252, 6.261, 12.835], [8.851, 5.974, 8.03], [9.001, 12.146, 10.802]], "Sb": [[10.075, 4.025, 1.875], [10.741, 11.544, 6.664], [3.4, 12.047, 2.723], [3.916, 5.909, 6.557]], "Se": [[8.717, 3.649, 13.278], [12.847, 8.138, 11.32], [5.176, 7.394, 3.712], [3.654, 0.112, 7.013], [4.236, 10.824, 11.604], [6.37, 11.97, 1.192], [12.064, 3.203, 5.799], [13.13, 1.834, 2.593], [1.828, 12.928, 0.584], [7.239, 8.823, 10.328], [12.35, 0.596, 8.467], [11.038, 13.545, 4.989], [0.041, 5.592, 3.141], [8.225, 9.079, 3.05], [10.895, 7.029, 8.458], [9.845, 13.538, 12.524], [0.339, 10.122, 8.088], [3.591, 1.282, 10.669], [4.373, 10.668, 4.855], [3.742, 6.881, 10.908], [4.076, 9.321, 8.108], [0.019, 12.036, 11.527], [7.492, 5.448, 9.939], [11.214, 9.344, 5.332], [13.096, 3.749, 13.177], [0.389, 9.325, 2.916], [9.201, 3.659, 7.55], [1.792, 7.383, 6.15], [9.366, 9.743, 13.297], [10.802, 6.364, 1.063], [10.527, 10.512, 9.72], [3.023, 4.454, 8.593], [8.498, 13.505, 8.878], [4.576, 0.642, 3.388], [12.716, 4.046, 9.508], [6.209, 3.871, 2.703], [2.807, 3.128, 1.253], [3.395, 4.107, 4.79], [8.174, 1.008, 2.564], [8.188, 11.06, 6.356], [11.989, 11.899, 1.725], [5.298, 3.603, 12.372], [7.695, 7.122, 6.27], [1.326, 7.165, 0.055], [6.977, 6.896, 0.5], [1.394, 12.685, 4.274]]}}, "structure_relaxed_by_dft": {"cubic_cell_side_angstrom": 13.626, "positions_angstrom": {"As": [[12.778, 1.006, 5.578], [5.824, 0.506, 11.195], [5.182, 12.135, 9.876], [1.506, 3.056, 6.962], [3.009, 13.249, 9.313], [3.142, 11.751, 6.322], [11.471, 2.165, 0.955], [1.253, 10.572, 13.336], [5.89, 0.811, 1.407], [0.563, 1.978, 8.995], [3.473, 6.827, 13.432], [13.136, 4.589, 7.05], [3.1, 4.463, 12.732], [8.313, 12.386, 2.604], [8.258, 3.249, 9.833], [4.139, 5.459, 2.767], [12.85, 9.656, 0.897], [1.842, 8.323, 8.382], [7.386, 6.947, 2.997], [6.779, 1.359, 9.063], [7.492, 10.759, 11.92], [1.427, 7.01, 2.504]], "Ge": [[10.424, 8.107, 10.713], [4.77, 8.986, 10.524], [9.925, 11.949, 0.735], [0.501, 3.604, 1.571], [8.958, 9.006, 5.46], [6.667, 4.593, 0.445], [13.024, 10.249, 10.227], [9.414, 6.298, 12.973], [8.775, 5.86, 8.053], [9.21, 12.165, 10.757]], "Sb": [[10.036, 4.168, 2.211], [10.894, 11.523, 6.54], [3.498, 11.711, 2.801], [3.966, 6.024, 6.522]], "Se": [[8.805, 3.716, 13.481], [12.929, 8.07, 11.068], [5.139, 7.533, 3.624], [3.695, 0.426, 7.169], [4.109, 10.918, 11.694], [6.398, 12.051, 1.17], [11.777, 3.218, 5.598], [13.262, 1.563, 2.419], [1.812, 12.598, 0.767], [7.179, 8.738, 10.625], [12.821, 0.299, 7.948], [10.729, 13.553, 4.836], [13.559, 5.221, 3.241], [8.275, 9.149, 3.152], [10.83, 6.775, 8.703], [10.037, 13.514, 12.514], [0.614, 10.39, 8.151], [3.647, 1.457, 10.775], [5.041, 11.118, 5.147], [3.45, 7.097, 11.06], [4.197, 9.072, 8.22], [13.6, 11.906, 11.778], [7.126, 5.452, 9.735], [11.293, 9.163, 5.434], [12.847, 3.577, 13.187], [0.482, 9.163, 2.925], [9.064, 3.54, 7.58], [1.865, 7.588, 6.094], [9.246, 9.869, 13.344], [10.866, 6.435, 1.281], [10.69, 10.586, 9.55], [2.979, 4.402, 8.311], [8.868, 0.099, 8.953], [4.212, 0.602, 3.086], [12.686, 3.843, 9.307], [6.102, 3.936, 2.62], [2.802, 3.185, 1.133], [3.374, 4.28, 4.694], [8.027, 1.149, 2.628], [8.333, 11.03, 6.5], [11.974, 11.638, 1.907], [5.376, 3.783, 12.282], [7.774, 7.036, 6.188], [1.075, 6.832, 0.134], [7.028, 6.989, 0.452], [1.631, 12.335, 4.512]]}}, "run_times": ["a learned potential's quench at 0.5 K/ps in LAMMPS, 4 melts to a run, 4 runs (400 atoms): 8,102 to 8,425 s each on 4 vCPUs (AMD EPYC).", "a learned potential's quench of 6 small cells in LAMMPS (82 atoms): 215 s on 4 vCPUs (AMD EPYC).", "r²SCAN-D3 relaxation, 6 runs (80 to 82 atoms): 113 to 805 s each on 16 vCPUs (AMD EPYC, Intel Xeon).", "r²SCAN-D3 single point, 6 runs (80 to 82 atoms): 13 to 31 s each on 16 vCPUs (AMD EPYC, Intel Xeon).", "HSE06 single point, 6 runs (80 to 82 atoms): 32 to 91 s each on 16 vCPUs (AMD EPYC, Intel Xeon)."]}